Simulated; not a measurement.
{"formula": "NaAcTe2", "space_group": "R-3m", "property": "effective masses", "method": {"name": "r²SCAN+rVV10 without spin–orbit coupling or phonons, as the bare bands' conductivity masses, averaged over each edge's carriers at 300 K", "program": "The DFT code and BoltzTraP2 26.3.1", "known_error": "In our tests against HSE06 with spin–orbit coupling, r²SCAN's mean masses were 8% off for the electrons of 12 semiconductors and 13% off for the holes of nine, which were mostly too light."}, "notes": ["A carrier's mass is the harmonic mean over directions.", "The distance to the next band is the least at one k-point, among the states within 0.1 eV of the edge.", "Spin–orbit coupling on its heavy atoms can change the masses markedly.", "Coordinates of k are in the reciprocal axes of the conventional cell.", "The remaining notes are on the crystal's structure and ground state.", "The gap in r²SCAN+rVV10 is typically 20 to 30% too narrow, by our tests.", "With spin–orbit coupling a gap in r²SCAN+rVV10 is usually too narrow, so it needn't be nearer the real one than the gap without."], "structure": {"cell": {"a": 4.748, "c": 22.317}, "sites": [["Na", "3a", 0, 0, 0], ["Ac", "3b", 0, 0, 0.5], ["Te", "6c", 0, 0, 0.2511]], "relaxed_in": "r²SCAN+rVV10", "starting_structure": "a guess, made by putting other elements into a structure that a learned potential had relaxed, and scaling its cell"}, "values": {"electron_mass_mₑ": 0.45, "electron_masses_by_direction_mₑ": {"in the ab plane": 0.43, "along c": 0.49}, "electron_density_of_states_mass_mₑ": 1.1, "effective_density_of_conduction_states_at_300_K_per_cm3": 3e+19, "conduction_bottom_at": "zone-boundary point k = (0, 0.5, 1)", "distance_to_the_next_conduction_band_eV": 1.91, "hole_mass_mₑ": 0.96, "hole_masses_by_direction_mₑ": {"in the ab plane": 1.9, "along c": 0.48}, "hole_density_of_states_mass_mₑ": 2.3, "effective_density_of_valence_states_at_300_K_per_cm3": 8.8e+19, "valence_top_at": "Γ", "distance_to_the_next_valence_band_eV": 0.07}, "ground_state": {"method": "r²SCAN+rVV10", "program": "dft", "energy_above_hull_meV_per_atom": 0, "magnetic_order": "none"}, "run_times": {"this_property": ["r²SCAN+rVV10 single point with band energies, 5 runs (4 atoms, 64 k-points): from 7 s (bands at 1 k-point) to 23 s (bands at 258 k-points) on 4 vCPUs, summing to 74 s.", "r²SCAN+rVV10 single point with band energies, 2 runs (4 atoms, 64 k-points, bands at 320 k-points): 7 to 11 s each on 16 vCPUs.", "BoltzTraP2, band interpolation and Boltzmann transport (4 atoms, 4 bands, 782 irreducible k-points): 24 s on 4 vCPUs (AMD EPYC).", "Together these used 11 vCPU-minutes."]}}